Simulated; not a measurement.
{"material": "Cmce P(010) on Pmn2₁ AgCd₂GaS₄(100)", "family": "junctions of semiconductors and insulators", "design": {"substrate": "AgCd2GaS4", "film": "P", "fit": 1}, "method": "One abrupt interface between two stoichiometric slabs in vacuum, at 0 K, with the film strained to the substrate. Indices are on the axes of each space group's standard setting. Each crystal was relaxed beforehand in r²SCAN+rVV10 in VASP. The learned potential PET-MAD ranked its faces and endings, and with D3 chose the arrangement, and but for magnetic metals and some other magnets set the film's thinning and inner displacements and each slab's far face, which DFT holds as they are. r²SCAN+rVV10 in our DFT code (PAW, 480 eV, dipole correction) relaxed up to 6 Å on each side of the interface, and the same atoms of each slab alone, for up to three pairs of endings. The values are those of the pair with the highest work of separation less the cost of its two cuts, which is the potential's less what the bare slabs gain in DFT. Band edges are those of the unstrained bulk crystals in HSE06, plus any spin–orbit shift from r²SCAN in VASP, lined up by the atoms' potentials in each slab's middle, and followed to the interface along any field there.", "check_against_measurements": {"summary": "The valence offsets were compared with published measurements on 103 pairs, whatever face was measured, and the conduction offsets on 40, many of them derived from measured gaps. They were 0.91 and 0.93 eV off (root mean square). Half of the valence offsets were within 0.38 eV, but 19 missed by over 1 eV, and the worst by 3.9 eV. Sorted afterwards, those with a face that is said to be made neutral by a partly filled plane, or with a warning of a field, did no better than predicting no change, and those with a gap of over 6 eV were about 1.2 eV off. The work and the dipole are unchecked. About a fifth of the library was added after this comparison: most of its magnets, ordered alloys and semimetals, every crystal of over 24 atoms, and those with Pr, Nd or a noble gas.", "properties": {"valence offset": {"bar": "missed, with a mean error in a change of 0.92 eV, against a bar of 0.35 and 1.76 for predicting no change", "least_change_taken_as_resolved": "0.95 eV"}, "conduction offset": {"bar": "missed, with a mean error in a change of 0.70 eV, against a bar of 0.35 and 1.42 for predicting no change", "least_change_taken_as_resolved": "0.95 eV"}}}, "known_limit": "Our DFT code often warns that a k-mesh, which is shifted off Γ, lacks the crystal's symmetry. For 107 bulk crystals with that warning, the HSE06 gaps were within 0.1 eV of VASP's. Its effect on the slabs is untested.", "warnings": ["Nothing tests how far the two crystals would react in time, or whether this interface could be grown. Other faces, endings or oxygen contents can give very different values."], "caution": "Some of these results are doubtful; see the notes after them.", "substrate": {"formula": "AgCd2GaS4", "space_group": "Pmn2_1", "lattice_lengths_A": [8.135, 6.902, 6.609], "face": "(100)", "cells_in_the_ending": 1, "outer_planes_before_relaxing": "Cd₂S₂, AgGaS₂ at 2.2 Å", "on_the_relaxed_bare_face": "each element's outermost atom lies at a depth of 0.0 Å for S, 0.9 Å for Cd, 2.3 Å for Ag and 2.4 Å for Ga", "hse06_gap_eV": 2.23, "r2scan_rvv10_gap_without_spin_orbit_coupling_eV": 1.56, "spin_orbit_coupling_included": true, "bare_ionisation_energy_eV": 6.57, "bare_electron_affinity_eV": 4.34}, "film": {"formula": "P", "space_group": "Cmce", "lattice_lengths_A": [3.287, 10.659, 4.484], "face": "(010)", "cells_in_the_ending": 1, "outer_planes_before_relaxing": "P₂, P₂ at 2.1 Å", "note": "The lattice lengths are the unstrained crystal's, and the bare levels the strained film's.", "hse06_gap_eV": 0.39, "r2scan_rvv10_gap_without_spin_orbit_coupling_eV": 0.01, "spin_orbit_coupling_included": false, "bare_ionisation_energy_eV": 4.73, "bare_electron_affinity_eV": 4.33}, "fit": "6 cells of P(010) on 2 of AgCd₂GaS₄(100), with [100] along [001], in 91.2 Å² and 216 atoms; the film is strained by +2.6% and +0.5% in the plane and +0.0% along its normal", "values": {"valence_offset_eV": 1.55, "conduction_offset_eV": -0.28, "work_of_separation_J_per_m2": 0.26, "shortest_distance_across_A": 3.0, "interface_dipole_eV": -0.29, "alignment": "straddling (type I), with the lower conduction edge in P and the higher valence edge in P"}, "standard_errors": {"work_of_separation_J_per_m2": 0.01, "valence_offset_eV": 0.15, "conduction_offset_eV": 0.15, "interface_dipole_eV": 0.14, "shortest_distance_across_A": 0.11}, "definitions": {"valence_offset_eV": "The film's valence edge less the substrate's.", "conduction_offset_eV": "The film's conduction edge less the substrate's.", "work_of_separation_J_per_m2": "The energy to part the interface into two relaxed slabs, with the film still strained.", "shortest_distance_across_A": "The shortest distance between an atom of the substrate and one of the film.", "interface_dipole_eV": "How far joining raises the film's levels against the substrate's, from where a common vacuum level puts them.", "standard_errors": "Rough allowances for tied endings, a field in a slab, charge in r²SCAN's bands or a semimetal's gap on the k-mesh. They aren't statistical, and leave out the method's own error."}, "search": ["the learned potential PET-MAD, with D3's dispersion, relaxed 32 placings of 2 pairs of endings, and has a work of separation of 0.26 J/m² for this one", "AgCd₂GaS₄ ends, before relaxing and in one cell of its face, in Cd₂S₂, AgGaS₂ at 2.2 Å", "P ends, before relaxing and in one cell of its face, in P₂, P₂ at 2.1 Å"], "other_endings": ["in the same DFT with AgCd₂GaS₄ ending in AgGaS₂, Cd₂S₂ at 2.0 Å, which ranks 0.02 J/m² behind: valence offset +1.86 eV, conduction offset +0.03 eV, dipole −0.02 eV and work of separation 0.24 J/m², with a bare ionisation energy of 6.60 eV for AgCd₂GaS₄ and P–S nearest across (its joined cell's furthest atom, of Ag, moved 0.68 Å; less sure, for charge in r²SCAN's own bands)", "another pair of endings ties with the first, in this ranking or in the potential's alone, so its values could have come first"], "bonding": "shortest distance across 3.00 Å (P–S, the film's atom first); contacts within 1.17 times their covalent radii and 0.7 Å of both atoms' shortest: none", "structure": {"cell_A": [[6.609, 0.0, 0.0], [0.0, 13.805, 0.0], [0.0, 0.0, 64.0]], "symbols": "Ag Ga S S S Cd Cd S Ag Ga S S S Cd Cd S Ag Ga S S S Cd Cd S Ag Ga S S S Cd Cd S Ag Ga S S S Cd Cd S Ag Ga S S S Cd Cd S Ag Ga S S S Cd Cd S Ag Ga S S S Cd Cd S Ag Ga S S S Cd Cd S Ag Ga S S S Cd Cd S Ag Ga S S S Cd Cd S Ag Ga S S S Cd Cd S P P P P P P P P P P P P P P P P P P P P P P P P P P P P P P P P P P P P P P P P P P P P P P P P P P P P P P P P P P P P P P P P P P P P P P P P P P P P P P P P P P P P P P P P P P P P P P P P P P P P P P P P P P P P P P P P P P P P P P P P", "substrate_atoms": 96, "positions_from_the_learned_potential_A": [[3.53, 6.31, 8.19], [0.28, 0.88, 8.21], [5.91, 5.94, 7.58], [2.26, 1.44, 7.48], [5.86, 2.23, 9.66], [0.03, 4.65, 9.61], [3.3, 2.23, 9.63], [2.57, 4.67, 9.86], [0.05, 1.03, 11.82], [3.32, 5.68, 11.76], [2.58, 0.95, 11.73], [5.6, 5.62, 11.73], [2.57, 4.67, 13.65], [3.33, 2.24, 13.76], [0.03, 4.66, 13.81], [5.87, 2.24, 13.92], [3.31, 5.79, 15.82], [0.01, 1.21, 15.82], [5.85, 5.97, 15.82], [2.29, 1.23, 15.82], [5.87, 2.24, 17.72], [0.03, 4.66, 17.83], [3.33, 2.24, 17.88], [2.57, 4.67, 17.99], [0.01, 1.11, 19.89], [3.32, 5.69, 19.89], [2.54, 0.93, 19.89], [5.59, 5.68, 19.89], [2.57, 4.67, 21.78], [3.33, 2.24, 21.9], [0.03, 4.66, 21.94], [5.87, 2.24, 22.06], [3.31, 5.79, 23.95], [0.01, 1.21, 23.95], [5.85, 5.97, 23.95], [2.29, 1.23, 23.95], [5.86, 2.27, 25.83], [0.04, 4.69, 25.96], [3.31, 2.21, 26.02], [2.58, 4.65, 26.13], [6.57, 1.23, 27.99], [3.34, 5.66, 28.04], [2.55, 0.9, 28.05], [5.63, 5.67, 28.05], [2.63, 4.65, 29.93], [3.7, 2.39, 29.72], [0.21, 4.13, 29.63], [6.01, 1.96, 30.31], [3.53, 13.21, 8.19], [0.28, 7.78, 8.21], [5.91, 12.84, 7.58], [2.26, 8.34, 7.48], [5.86, 9.13, 9.66], [0.03, 11.56, 9.61], [3.3, 9.13, 9.63], [2.57, 11.57, 9.86], [0.05, 7.93, 11.82], [3.32, 12.59, 11.76], [2.58, 7.85, 11.73], [5.6, 12.52, 11.73], [2.57, 11.57, 13.65], [3.33, 9.15, 13.76], [0.03, 11.56, 13.81], [5.87, 9.14, 13.92], [3.31, 12.69, 15.82], [0.01, 8.12, 15.82], [5.85, 12.88, 15.82], [2.29, 8.13, 15.82], [5.87, 9.14, 17.72], [0.03, 11.56, 17.83], [3.33, 9.15, 17.88], [2.57, 11.57, 17.99], [0.01, 8.01, 19.89], [3.32, 12.59, 19.89], [2.54, 7.83, 19.89], [5.59, 12.58, 19.89], [2.57, 11.57, 21.78], [3.33, 9.15, 21.9], [0.03, 11.56, 21.94], [5.87, 9.14, 22.06], [3.31, 12.69, 23.95], [0.01, 8.12, 23.95], [5.85, 12.88, 23.95], [2.29, 8.13, 23.95], [5.85, 9.18, 25.82], [0.03, 11.6, 25.97], [3.3, 9.1, 26.04], [2.57, 11.54, 26.13], [6.58, 8.11, 27.95], [3.33, 12.55, 28.03], [2.55, 7.82, 28.1], [5.62, 12.58, 28.08], [2.58, 11.58, 29.95], [3.59, 9.3, 29.9], [0.18, 10.99, 29.63], [5.95, 8.81, 30.25], [5.9, 5.19, 56.52], [4.25, 6.65, 56.51], [5.9, 4.35, 54.45], [4.25, 2.89, 54.44], [4.26, 5.13, 51.22], [5.91, 6.59, 51.22], [4.26, 4.29, 49.13], [5.91, 2.83, 49.13], [5.91, 5.13, 45.89], [4.26, 6.59, 45.89], [5.91, 4.29, 43.8], [4.26, 2.83, 43.79], [4.26, 5.13, 40.56], [5.91, 6.59, 40.56], [4.26, 4.29, 38.47], [5.91, 2.83, 38.46], [5.92, 5.1, 35.18], [4.28, 6.58, 35.24], [5.92, 4.22, 33.11], [4.23, 2.79, 33.18], [5.9, 0.59, 56.52], [4.25, 2.04, 56.51], [5.9, 13.55, 54.45], [4.25, 12.09, 54.44], [4.26, 0.53, 51.22], [5.91, 1.99, 51.22], [4.26, 13.5, 49.13], [5.91, 12.03, 49.13], [5.91, 0.53, 45.89], [4.26, 1.99, 45.89], [5.91, 13.5, 43.8], [4.26, 12.03, 43.79], [4.26, 0.53, 40.56], [5.91, 1.99, 40.56], [4.26, 13.5, 38.47], [5.91, 12.03, 38.46], [5.91, 0.46, 35.24], [4.26, 1.92, 35.24], [5.91, 13.46, 33.16], [4.28, 11.96, 33.17], [5.9, 9.79, 56.52], [4.25, 11.25, 56.51], [5.9, 8.95, 54.45], [4.25, 7.49, 54.44], [4.26, 9.73, 51.22], [5.91, 11.2, 51.22], [4.26, 8.9, 49.13], [5.91, 7.43, 49.13], [5.91, 9.73, 45.89], [4.26, 11.2, 45.89], [5.91, 8.9, 43.8], [4.26, 7.43, 43.79], [4.26, 9.73, 40.56], [5.91, 11.2, 40.56], [4.26, 8.9, 38.47], [5.91, 7.43, 38.46], [5.92, 9.68, 35.34], [4.26, 11.14, 35.25], [5.92, 8.89, 33.25], [4.29, 7.37, 33.15], [2.6, 5.19, 56.52], [0.95, 6.65, 56.51], [2.6, 4.35, 54.45], [0.95, 2.89, 54.44], [0.95, 5.13, 51.22], [2.61, 6.59, 51.22], [0.96, 4.29, 49.13], [2.61, 2.83, 49.13], [2.6, 5.13, 45.89], [0.95, 6.59, 45.89], [2.61, 4.29, 43.8], [0.96, 2.83, 43.79], [0.95, 5.13, 40.56], [2.61, 6.59, 40.56], [0.96, 4.29, 38.47], [2.61, 2.83, 38.46], [2.61, 5.12, 35.35], [0.96, 6.58, 35.22], [2.6, 4.28, 33.3], [0.99, 2.78, 33.22], [2.6, 0.59, 56.52], [0.95, 2.04, 56.51], [2.6, 13.55, 54.45], [0.95, 12.09, 54.44], [0.95, 0.53, 51.22], [2.61, 1.99, 51.22], [0.96, 13.5, 49.13], [2.61, 12.03, 49.13], [2.6, 0.53, 45.89], [0.95, 1.99, 45.89], [2.61, 13.5, 43.8], [0.96, 12.03, 43.79], [0.95, 0.53, 40.56], [2.61, 1.99, 40.56], [0.96, 13.5, 38.47], [2.61, 12.03, 38.46], [2.61, 0.46, 35.21], [0.95, 1.92, 35.28], [2.61, 13.43, 33.13], [0.93, 11.97, 33.14], [2.6, 9.79, 56.52], [0.95, 11.25, 56.51], [2.6, 8.95, 54.45], [0.95, 7.49, 54.44], [0.95, 9.73, 51.22], [2.61, 11.2, 51.22], [0.96, 8.9, 49.13], [2.61, 7.43, 49.13], [2.6, 9.73, 45.89], [0.95, 11.2, 45.89], [2.61, 8.9, 43.8], [0.96, 7.43, 43.79], [0.95, 9.73, 40.56], [2.61, 11.2, 40.56], [0.96, 8.9, 38.47], [2.61, 7.43, 38.46], [2.61, 9.68, 35.15], [0.97, 11.14, 35.23], [2.63, 8.83, 33.06], [0.95, 7.39, 33.13]], "relaxed_positions_A": [[3.53, 6.31, 8.19], [0.28, 0.88, 8.21], [5.91, 5.94, 7.58], [2.26, 1.44, 7.48], [5.86, 2.23, 9.66], [0.03, 4.65, 9.61], [3.3, 2.23, 9.63], [2.57, 4.67, 9.86], [0.05, 1.03, 11.82], [3.32, 5.68, 11.76], [2.58, 0.95, 11.73], [5.6, 5.62, 11.73], [2.57, 4.67, 13.65], [3.33, 2.24, 13.76], [0.03, 4.66, 13.81], [5.87, 2.24, 13.92], [3.31, 5.79, 15.82], [0.01, 1.21, 15.82], [5.85, 5.97, 15.82], [2.29, 1.23, 15.82], [5.87, 2.24, 17.72], [0.03, 4.66, 17.83], [3.33, 2.24, 17.88], [2.57, 4.67, 17.99], [0.01, 1.11, 19.89], [3.32, 5.69, 19.89], [2.54, 0.93, 19.89], [5.59, 5.68, 19.89], [2.57, 4.67, 21.78], [3.33, 2.24, 21.9], [0.03, 4.66, 21.94], [5.87, 2.24, 22.06], [3.31, 5.79, 23.95], [0.01, 1.21, 23.95], [5.85, 5.97, 23.95], [2.29, 1.23, 23.95], [5.86, 2.26, 25.82], [0.04, 4.69, 25.96], [3.32, 2.21, 26.02], [2.58, 4.65, 26.12], [6.58, 1.2, 27.99], [3.34, 5.65, 28.04], [2.54, 0.89, 28.04], [5.63, 5.67, 28.05], [2.63, 4.64, 29.93], [3.7, 2.37, 29.72], [0.2, 4.13, 29.64], [6.01, 1.94, 30.3], [3.53, 13.21, 8.19], [0.28, 7.78, 8.21], [5.91, 12.84, 7.58], [2.26, 8.34, 7.48], [5.86, 9.13, 9.66], [0.03, 11.56, 9.61], [3.3, 9.13, 9.63], [2.57, 11.57, 9.86], [0.05, 7.93, 11.82], [3.32, 12.59, 11.76], [2.58, 7.85, 11.73], [5.6, 12.52, 11.73], [2.57, 11.57, 13.65], [3.33, 9.15, 13.76], [0.03, 11.56, 13.81], [5.87, 9.14, 13.92], [3.31, 12.69, 15.82], [0.01, 8.12, 15.82], [5.85, 12.88, 15.82], [2.29, 8.13, 15.82], [5.87, 9.14, 17.72], [0.03, 11.56, 17.83], [3.33, 9.15, 17.88], [2.57, 11.57, 17.99], [0.01, 8.01, 19.89], [3.32, 12.59, 19.89], [2.54, 7.83, 19.89], [5.59, 12.58, 19.89], [2.57, 11.57, 21.78], [3.33, 9.15, 21.9], [0.03, 11.56, 21.94], [5.87, 9.14, 22.06], [3.31, 12.69, 23.95], [0.01, 8.12, 23.95], [5.85, 12.88, 23.95], [2.29, 8.13, 23.95], [5.85, 9.18, 25.81], [0.03, 11.6, 25.98], [3.31, 9.09, 26.05], [2.58, 11.54, 26.12], [6.59, 8.09, 27.93], [3.33, 12.55, 28.02], [2.55, 7.81, 28.09], [5.62, 12.57, 28.08], [2.59, 11.58, 29.94], [3.6, 9.29, 29.88], [0.17, 11.01, 29.67], [5.96, 8.81, 30.24], [5.91, 5.16, 56.59], [4.26, 6.62, 56.59], [5.91, 4.32, 54.52], [4.26, 2.86, 54.51], [4.26, 5.1, 51.29], [5.92, 6.57, 51.29], [4.27, 4.27, 49.2], [5.92, 2.8, 49.2], [5.92, 5.1, 45.96], [4.26, 6.57, 45.96], [5.92, 4.27, 43.87], [4.27, 2.8, 43.87], [4.26, 5.1, 40.63], [5.92, 6.57, 40.63], [4.27, 4.27, 38.54], [5.92, 2.8, 38.54], [5.92, 5.11, 35.23], [4.27, 6.59, 35.26], [5.92, 4.23, 33.14], [4.23, 2.79, 33.19], [5.91, 0.56, 56.59], [4.26, 2.02, 56.59], [5.91, 13.52, 54.52], [4.26, 12.06, 54.51], [4.26, 0.5, 51.29], [5.92, 1.96, 51.29], [4.27, 13.47, 49.2], [5.92, 12.0, 49.2], [5.92, 0.5, 45.96], [4.26, 1.96, 45.96], [5.92, 13.47, 43.87], [4.27, 12.0, 43.87], [4.26, 0.5, 40.63], [5.92, 1.96, 40.63], [4.27, 13.47, 38.54], [5.92, 12.0, 38.54], [5.91, 0.45, 35.27], [4.26, 1.92, 35.28], [5.91, 13.46, 33.15], [4.28, 11.96, 33.15], [5.91, 9.76, 56.59], [4.26, 11.22, 56.59], [5.91, 8.92, 54.52], [4.26, 7.46, 54.51], [4.26, 9.7, 51.29], [5.92, 11.17, 51.29], [4.27, 8.87, 49.2], [5.92, 7.4, 49.2], [5.92, 9.7, 45.96], [4.26, 11.17, 45.96], [5.92, 8.87, 43.87], [4.27, 7.4, 43.87], [4.26, 9.7, 40.63], [5.92, 11.17, 40.63], [4.27, 8.87, 38.54], [5.92, 7.4, 38.54], [5.92, 9.67, 35.36], [4.26, 11.15, 35.27], [5.92, 8.89, 33.24], [4.29, 7.38, 33.15], [2.6, 5.16, 56.59], [0.95, 6.62, 56.59], [2.6, 4.32, 54.52], [0.95, 2.86, 54.51], [0.96, 5.1, 51.29], [2.61, 6.57, 51.29], [0.96, 4.27, 49.2], [2.61, 2.8, 49.2], [2.61, 5.1, 45.96], [0.96, 6.57, 45.96], [2.61, 4.27, 43.87], [0.96, 2.8, 43.87], [0.96, 5.1, 40.63], [2.61, 6.57, 40.63], [0.96, 4.27, 38.54], [2.61, 2.8, 38.54], [2.61, 5.12, 35.36], [0.95, 6.59, 35.25], [2.6, 4.28, 33.28], [0.99, 2.78, 33.21], [2.6, 0.56, 56.59], [0.95, 2.02, 56.59], [2.6, 13.52, 54.52], [0.95, 12.06, 54.51], [0.96, 0.5, 51.29], [2.61, 1.96, 51.29], [0.96, 13.47, 49.2], [2.61, 12.0, 49.2], [2.61, 0.5, 45.96], [0.96, 1.96, 45.96], [2.61, 13.47, 43.87], [0.96, 12.0, 43.87], [0.96, 0.5, 40.63], [2.61, 1.96, 40.63], [0.96, 13.47, 38.54], [2.61, 12.0, 38.54], [2.61, 0.44, 35.23], [0.96, 1.92, 35.3], [2.61, 13.42, 33.12], [0.93, 11.96, 33.14], [2.6, 9.76, 56.59], [0.95, 11.22, 56.59], [2.6, 8.92, 54.52], [0.95, 7.46, 54.51], [0.96, 9.7, 51.29], [2.61, 11.17, 51.29], [0.96, 8.87, 49.2], [2.61, 7.4, 49.2], [2.61, 9.7, 45.96], [0.96, 11.17, 45.96], [2.61, 8.87, 43.87], [0.96, 7.4, 43.87], [0.96, 9.7, 40.63], [2.61, 11.17, 40.63], [0.96, 8.87, 38.54], [2.61, 7.4, 38.54], [2.61, 9.69, 35.2], [0.96, 11.15, 35.25], [2.62, 8.84, 33.1], [0.95, 7.39, 33.14]], "largest_force_eV_per_A": 0.042}, "notes_on_the_results": {"warnings": ["r²SCAN all but closes P's gap, so its edges are less sure."]}, "run_times": ["structure search with the learned potential PET-MAD and D3 (216 atoms): 417 s on 16 vCPUs (AMD EPYC).", "r²SCAN+rVV10 potentials and edges of a bulk crystal in our DFT code, 2 runs (4 to 16 atoms): 6 to 10 s each on 16 vCPUs (AMD EPYC).", "HSE06 band edges of a bulk crystal in our DFT code, 2 runs (4 to 16 atoms): 7 to 14 s each on 16 vCPUs (AMD EPYC).", "r²SCAN+rVV10 relaxation of a slab in our DFT code, 5 runs (96 to 216 atoms): 95 to 1,123 s each on 16 vCPUs (Intel Xeon).", "r²SCAN+rVV10 single point of a slab in our DFT code, 5 runs (96 to 216 atoms): 94 to 448 s each on 16 vCPUs (Intel Xeon)."]}